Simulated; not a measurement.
{"material": "Cmc2₁ Ca₃Ti₂O₇(100) on P-4m2 Ga₂AsP(001) [zincblende (100)]", "family": "junctions of semiconductors and insulators", "design": {"substrate": "Ga2AsP", "film": "Ca3Ti2O7", "fit": 1}, "method": "One abrupt interface between two stoichiometric slabs in vacuum, at 0 K, with the film strained to the substrate. Indices are on the axes of each space group's standard setting. Each crystal was relaxed beforehand in r²SCAN+rVV10 in VASP. The learned potential PET-MAD ranked its faces and endings, and with D3 chose the arrangement, and but for magnetic metals and some other magnets set the film's thinning and inner displacements and each slab's far face, which DFT holds as they are. r²SCAN+rVV10 in our DFT code (PAW, 480 eV, dipole correction) relaxed up to 6 Å on each side of the interface, and the same atoms of each slab alone, for up to three pairs of endings. The values are those of the pair with the highest work of separation less the cost of its two cuts, which is the potential's less what the bare slabs gain in DFT. A further search with PET-MAD and D3 then tried Ga₂AsP(001) with endings that keep alternate atoms of a plane, as on a chessboard. Its best pair of endings was relaxed in the same way, with its next if that was within 0.5 J/m², unless the potential put them over 1.5 J/m² behind the first search's best. They're ranked against single points of the first search's leading pair on that build, whose relaxed bare film they use where they share it. In that ranking the cuts' costs are from the bare slabs' DFT energies. Any lead of under 0.4 J/m² then counts as a tie, as does one against a further pair that rests on the cost of a slab whose two faces are unlike. Band edges are those of the unstrained bulk crystals in HSE06, plus any spin–orbit shift, lined up by the atoms' potentials in each slab's middle, and followed to the interface along any field there. The spin–orbit shifts of Ga₂AsP are from r²SCAN in VASP.", "check_against_measurements": {"summary": "The valence offsets were compared with published measurements on 103 pairs, whatever face was measured, and the conduction offsets on 40, many of them derived from measured gaps. They were 0.91 and 0.93 eV off (root mean square). Half of the valence offsets were within 0.38 eV, but 19 missed by over 1 eV, and the worst by 3.9 eV. Sorted afterwards, those with a face that is said to be made neutral by a partly filled plane, or with a warning of a field, did no better than predicting no change, and those with a gap of over 6 eV were about 1.2 eV off. The work and the dipole are unchecked. About a fifth of the library was added after this comparison: most of its magnets, ordered alloys and semimetals, every crystal of over 24 atoms, and those with Pr, Nd or a noble gas.", "properties": {"valence offset": {"bar": "missed, with a mean error in a change of 0.92 eV, against a bar of 0.35 and 1.76 for predicting no change", "least_change_taken_as_resolved": "0.95 eV"}, "conduction offset": {"bar": "missed, with a mean error in a change of 0.70 eV, against a bar of 0.35 and 1.42 for predicting no change", "least_change_taken_as_resolved": "0.95 eV"}}}, "known_limit": "Our DFT code often warns that a k-mesh, which is shifted off Γ, lacks the crystal's symmetry. For 107 bulk crystals with that warning, the HSE06 gaps were within 0.1 eV of VASP's. Its effect on the slabs is untested.", "warnings": ["Under this face, Ga₂AsP's ordered cell has planes with unlike shares of As and P, where a random alloy's are alike. So its bare levels and the values belong to this ordering and ending, and needn't be the alloy's.", "Ga₂AsP is a small ordered cell, which stands for a crystal whose mixed atoms are usually disordered. Its gap and band edges may differ from a random one's by a few tenths of an eV.", "Nothing tests how far the two crystals would react in time, or whether this interface could be grown. Other faces, endings or oxygen contents can give very different values."], "caution": "Some of these results are doubtful; see the notes after them.", "substrate": {"formula": "Ga2AsP", "space_group": "P-4m2", "lattice_lengths_A": [3.912, 3.912, 5.561], "face": "(001)", "cells_in_the_ending": 2, "outer_planes_before_relaxing": "Ga, P₂ at 1.3 Å, Ga₂ at 2.7 Å", "on_the_relaxed_bare_face": "each element's outermost atom lies at a depth of 0.0 Å for Ga, 0.2 Å for P and 3.1 Å for As", "hse06_gap_eV": 1.76, "r2scan_rvv10_gap_without_spin_orbit_coupling_eV": 1.45, "spin_orbit_coupling_included": true, "bare_ionisation_energy_eV": 5.08, "bare_electron_affinity_eV": 3.32}, "film": {"formula": "Ca3Ti2O7", "space_group": "Cmc2_1", "lattice_lengths_A": [19.41, 5.4, 5.436], "face": "(100)", "cells_in_the_ending": 1, "outer_planes_before_relaxing": "Ca₂O₂, Ti₂O₂ at 1.8 Å, O₂ at 2.2 Å", "on_the_relaxed_bare_face": "each element's outermost atom lies at a depth of 0.0 Å for O, 0.2 Å for Ca and 1.8 Å for Ti", "note": "The lattice lengths are the unstrained crystal's, and the bare levels the strained film's.", "hse06_gap_eV": 4.03, "r2scan_rvv10_gap_without_spin_orbit_coupling_eV": 2.87, "spin_orbit_coupling_included": false, "bare_ionisation_energy_eV": 5.49, "bare_electron_affinity_eV": 1.46}, "fit": "1 cell of Ca₃Ti₂O₇(100) on 2 of Ga₂AsP(001), with [001] along [110], in 30.6 Å² and 80 atoms; the film is strained by +2.5% and +1.8% in the plane and −1.6% along its normal", "values": {"valence_offset_eV": -3.06, "conduction_offset_eV": -0.79, "work_of_separation_J_per_m2": 1.24, "shortest_distance_across_A": 1.9, "interface_dipole_eV": -2.66, "alignment": "staggered (type II), with the lower conduction edge in Ca₃Ti₂O₇ and the higher valence edge in Ga₂AsP"}, "standard_errors": {"work_of_separation_J_per_m2": 0.04, "valence_offset_eV": 0.02, "conduction_offset_eV": 0.02, "interface_dipole_eV": 0.06}, "definitions": {"valence_offset_eV": "The film's valence edge less the substrate's.", "conduction_offset_eV": "The film's conduction edge less the substrate's.", "work_of_separation_J_per_m2": "The energy to part the interface into two relaxed slabs, with the film still strained.", "shortest_distance_across_A": "The shortest distance between an atom of the substrate and one of the film.", "interface_dipole_eV": "How far joining raises the film's levels against the substrate's, from where a common vacuum level puts them.", "standard_errors": "Rough allowances for tied endings, a field in a slab, charge in r²SCAN's bands or a semimetal's gap on the k-mesh. They aren't statistical, and leave out the method's own error."}, "search": ["the learned potential PET-MAD, with D3's dispersion, relaxed 32 placings of 2 pairs of endings in its first search and 32 more in its further one, and has a work of separation of 1.31 J/m² for the reported placing", "Ga₂AsP(001) is made neutral by a partly filled outer plane, and ends, before relaxing and in 2 cells of its face, in Ga, P₂ at 1.3 Å, Ga₂ at 2.7 Å", "Ca₃Ti₂O₇ ends, before relaxing and in one cell of its face, in Ca₂O₂, Ti₂O₂ at 1.8 Å, O₂ at 2.2 Å", "Ga₂AsP's indices are on its ordered cell's axes, and its (001) is the (100) face of its parent zincblende"], "other_endings": null, "bonding": "shortest distance across 1.90 Å (O–Ga, the film's atom first); contacts within 1.17 times their covalent radii and 0.7 Å of both atoms' shortest: O–Ga 3.3 per nm² at 1.90 Å, Ca–P 6.5 per nm² at 2.94–2.98 Å", "structure": {"cell_A": [[3.912, 3.912, 0.0], [-3.912, 3.912, 0.0], [0.0, 0.0, 53.76]], "symbols": "Ga As As Ga Ga P P Ga Ga As As Ga Ga P P Ga Ga As As Ga Ga P P Ga Ga As As Ga Ga P P Ga O O Ca Ca O O Ti Ti O O Ca Ca O O O O Ti Ti O O Ca Ca O O O O Ca Ca O O Ti Ti O O Ca Ca O O O O Ti Ti O O Ca Ca O O", "substrate_atoms": 32, "positions_from_the_learned_potential_A": [[-1.96, 3.92, 7.23], [3.59, 3.92, 7.35], [0.32, 3.92, 7.34], [0.0, 5.87, 8.88], [-0.0, 1.96, 8.87], [-1.96, 5.86, 10.25], [-1.95, 1.96, 10.25], [1.96, 3.91, 11.58], [-1.96, 3.91, 11.58], [0.0, 0.0, 13.02], [0.0, 3.91, 13.02], [0.0, 5.87, 14.46], [0.0, 1.96, 14.46], [1.96, 1.96, 15.8], [1.96, 5.87, 15.8], [1.96, 3.91, 17.14], [-1.96, 3.91, 17.14], [0.0, 0.0, 18.58], [0.0, 3.91, 18.58], [0.0, 5.87, 20.02], [0.0, 1.96, 20.02], [1.96, 1.96, 21.36], [1.96, 5.87, 21.36], [1.94, 3.91, 22.7], [-1.93, 3.91, 22.71], [-0.0, 0.01, 24.1], [0.01, 3.9, 24.16], [-0.04, 5.91, 25.54], [-0.03, 1.91, 25.6], [-1.93, 5.66, 26.93], [-2.0, 2.12, 26.95], [1.66, 3.89, 27.62], [-0.92, 5.57, 46.53], [-1.49, 2.22, 46.53], [-2.73, 4.13, 46.29], [1.0, 4.32, 46.29], [3.15, 4.0, 44.97], [0.86, 2.38, 44.97], [-1.01, 6.04, 44.72], [-1.0, 2.13, 44.72], [-1.41, 3.98, 44.39], [0.83, 5.65, 44.39], [0.76, 3.91, 42.77], [-3.14, 3.89, 42.77], [-0.74, 1.81, 42.79], [-1.34, 6.31, 42.79], [0.84, 5.7, 41.2], [-1.36, 3.99, 41.2], [-1.01, 2.11, 40.88], [-1.01, 6.01, 40.89], [0.85, 2.34, 40.63], [3.1, 4.0, 40.64], [1.01, 4.23, 39.23], [-2.82, 4.13, 39.23], [-1.45, 2.24, 39.02], [-0.91, 5.61, 39.02], [1.05, 3.65, 37.03], [-3.41, 4.19, 37.03], [-0.87, 2.17, 36.81], [-0.95, 6.19, 36.82], [1.14, 5.96, 35.41], [-1.1, 4.29, 35.41], [0.94, 4.06, 35.16], [-2.97, 4.07, 35.17], [0.6, 2.03, 34.85], [2.8, 3.75, 34.85], [-1.21, 5.85, 33.29], [-1.17, 1.96, 33.25], [-2.69, 3.78, 33.26], [0.6, 4.36, 33.23], [2.78, 3.68, 31.71], [0.59, 2.05, 31.63], [-2.97, 4.08, 31.3], [0.98, 4.05, 31.41], [-1.08, 4.27, 31.03], [1.2, 5.92, 31.07], [-0.82, 6.1, 29.68], [-0.8, 2.23, 29.65], [-3.56, 4.16, 29.59], [1.09, 3.68, 29.39]], "relaxed_positions_A": [[-1.96, 3.92, 7.23], [3.59, 3.92, 7.35], [0.32, 3.92, 7.34], [0.0, 5.87, 8.88], [-0.0, 1.96, 8.87], [-1.96, 5.86, 10.25], [-1.95, 1.96, 10.25], [1.96, 3.91, 11.58], [-1.96, 3.91, 11.58], [0.0, 0.0, 13.02], [0.0, 3.91, 13.02], [0.0, 5.87, 14.46], [0.0, 1.96, 14.46], [1.96, 1.96, 15.8], [1.96, 5.87, 15.8], [1.96, 3.91, 17.14], [-1.96, 3.91, 17.14], [0.0, 0.0, 18.58], [0.0, 3.91, 18.58], [0.0, 5.87, 20.02], [0.0, 1.96, 20.02], [1.96, 1.96, 21.36], [1.96, 5.87, 21.36], [1.95, 3.91, 22.7], [-1.93, 3.91, 22.7], [0.01, 0.01, 24.1], [0.02, 3.9, 24.16], [-0.04, 5.91, 25.54], [-0.03, 1.91, 25.6], [-1.92, 5.68, 26.95], [-2.0, 2.14, 26.97], [1.65, 3.9, 27.63], [-0.94, 5.57, 46.54], [-1.51, 2.22, 46.54], [-2.75, 4.13, 46.3], [0.98, 4.32, 46.3], [3.13, 4.0, 44.98], [0.84, 2.38, 44.98], [-1.02, 6.04, 44.72], [-1.02, 2.13, 44.73], [-1.43, 3.98, 44.4], [0.81, 5.65, 44.39], [0.75, 3.91, 42.77], [-3.16, 3.89, 42.78], [-0.76, 1.81, 42.79], [-1.36, 6.31, 42.79], [0.82, 5.7, 41.21], [-1.38, 3.99, 41.21], [-1.03, 2.11, 40.89], [-1.03, 6.01, 40.9], [0.83, 2.34, 40.64], [3.08, 4.0, 40.64], [0.99, 4.23, 39.24], [-2.84, 4.13, 39.24], [-1.47, 2.24, 39.02], [-0.93, 5.61, 39.03], [1.03, 3.65, 37.04], [-3.42, 4.19, 37.04], [-0.89, 2.17, 36.82], [-0.97, 6.19, 36.83], [1.12, 5.96, 35.42], [-1.12, 4.3, 35.42], [0.92, 4.06, 35.17], [-2.98, 4.07, 35.17], [0.58, 2.03, 34.86], [2.78, 3.75, 34.85], [-1.24, 5.84, 33.28], [-1.2, 1.95, 33.26], [-2.71, 3.78, 33.28], [0.59, 4.36, 33.25], [2.76, 3.67, 31.72], [0.57, 2.05, 31.65], [-2.99, 4.07, 31.31], [0.97, 4.05, 31.41], [-1.1, 4.28, 31.05], [1.19, 5.93, 31.09], [-0.84, 6.1, 29.69], [-0.82, 2.23, 29.66], [-3.58, 4.16, 29.6], [1.06, 3.69, 29.42]], "largest_force_eV_per_A": 0.044}, "notes_on_the_results": {"warnings": ["Ga₂AsP's bare levels, and so the dipole, are those of its partly filled plane, and may be far from a real surface's. So may the line-up, where the crystals hardly bond.", "Another arrangement ties with the reported one, so its values could have come first."], "why_null": "Values of other_endings that aren't known to be sound are left out."}, "run_times": ["structure search with the learned potential PET-MAD and D3 (80 atoms): 196 s on 16 vCPUs (AMD EPYC).", "r²SCAN+rVV10 potentials and edges of a bulk crystal in our DFT code, 2 runs (4 to 24 atoms): 7 to 9 s each on 16 vCPUs (AMD EPYC, Intel Xeon).", "HSE06 band edges of a bulk crystal in our DFT code (4 atoms): 6 s on 16 vCPUs (AMD EPYC).", "HSE06 band edges of a bulk crystal in our DFT code (24 atoms): 19 s on 60 vCPUs (AMD EPYC).", "r²SCAN+rVV10 relaxation of a slab in our DFT code, 5 runs (32 to 80 atoms): 33 to 604 s each on 16 vCPUs (AMD EPYC, Intel Xeon).", "r²SCAN+rVV10 single point of a slab in our DFT code, 5 runs (32 to 80 atoms): 16 to 101 s each on 16 vCPUs (AMD EPYC, Intel Xeon).", "structure search with the learned potential PET-MAD and D3 (80 atoms): 135 s on 16 vCPUs (Intel Xeon).", "r²SCAN+rVV10 single point of a slab in our DFT code, 7 runs (32 to 80 atoms): 22 to 148 s each on 8 vCPUs (AMD EPYC).", "potentials and band edges of a bulk crystal in our DFT code, in r²SCAN+rVV10, 2 runs (4 to 24 atoms): 4 to 7 s each on 16 vCPUs (AMD EPYC).", "r²SCAN+rVV10 relaxation of a slab in our DFT code, 2 runs (80 atoms): 143 to 1,420 s each on 16 vCPUs (AMD EPYC, Intel Xeon).", "r²SCAN+rVV10 relaxation of a slab in our DFT code, 2 runs (32 atoms): 48 s each on 8 vCPUs (AMD EPYC).", "energies of bare slabs, with their faces cut and relaxed, in the learned potential PET-MAD with D3, 2 runs (32 atoms): 26 to 28 s each on 4 vCPUs (Intel Xeon).", "HSE06 band edges of Ga₂AsP, at listed points and over the zone, in our DFT code (4 atoms): 11 s on 16 vCPUs (Intel Xeon).", "HSE06 band edges of Ca₃Ti₂O₇, at listed points and over the zone, in our DFT code (24 atoms): 31 s on 16 vCPUs (AMD EPYC)."]}